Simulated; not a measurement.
{"material": "I4/mmm CaO₂(001) on F-43m InP(110)", "family": "junctions of semiconductors and insulators", "design": {"substrate": "InP", "film": "CaO2", "fit": 1}, "method": "One abrupt interface between two stoichiometric slabs in vacuum, at 0 K, with the film strained to the substrate. Indices are on the axes of each space group's standard setting. Each crystal was relaxed beforehand in r²SCAN+rVV10 in VASP. The learned potential PET-MAD ranked its faces and endings, and with D3 chose the arrangement, and but for magnetic metals and some other magnets set the film's thinning and inner displacements and each slab's far face, which DFT holds as they are. r²SCAN+rVV10 in our DFT code (PAW, 480 eV, dipole correction) relaxed up to 6 Å on each side of the interface, and the same atoms of each slab alone, for up to three pairs of endings. The values are those of the pair with the highest work of separation less the cost of its two cuts, which is the potential's less what the bare slabs gain in DFT. Band edges are those of the unstrained bulk crystals in HSE06, plus any spin–orbit shift from r²SCAN in VASP, lined up by the atoms' potentials in each slab's middle, and followed to the interface along any field there.", "check_against_measurements": {"summary": "The valence offsets were compared with published measurements on 103 pairs, whatever face was measured, and the conduction offsets on 40, many of them derived from measured gaps. They were 0.91 and 0.93 eV off (root mean square). Half of the valence offsets were within 0.38 eV, but 19 missed by over 1 eV, and the worst by 3.9 eV. Sorted afterwards, those with a face that is said to be made neutral by a partly filled plane, or with a warning of a field, did no better than predicting no change, and those with a gap of over 6 eV were about 1.2 eV off. The work and the dipole are unchecked. About a fifth of the library was added after this comparison: most of its magnets, ordered alloys and semimetals, every crystal of over 24 atoms, and those with Pr, Nd or a noble gas.", "properties": {"valence offset": {"bar": "missed, with a mean error in a change of 0.92 eV, against a bar of 0.35 and 1.76 for predicting no change", "least_change_taken_as_resolved": "0.95 eV"}, "conduction offset": {"bar": "missed, with a mean error in a change of 0.70 eV, against a bar of 0.35 and 1.42 for predicting no change", "least_change_taken_as_resolved": "0.95 eV"}}}, "known_limit": "Our DFT code often warns that a k-mesh, which is shifted off Γ, lacks the crystal's symmetry. For 107 bulk crystals with that warning, the HSE06 gaps were within 0.1 eV of VASP's. Its effect on the slabs is untested.", "warnings": ["Nothing tests how far the two crystals would react in time, or whether this interface could be grown. Other faces, endings or oxygen contents can give very different values."], "caution": "Some of these results are doubtful; see the notes after them.", "substrate": {"formula": "InP", "space_group": "F-43m", "lattice_lengths_A": [5.886, 5.886, 5.886], "face": "(110)", "cells_in_the_ending": 1, "outer_planes_before_relaxing": "InP, InP at 2.1 Å", "on_the_relaxed_bare_face": "each element's outermost atom lies at a depth of 0.0 Å for P and 0.7 Å for In", "hse06_gap_eV": 1.38, "r2scan_rvv10_gap_without_spin_orbit_coupling_eV": 1.06, "spin_orbit_coupling_included": true, "bare_ionisation_energy_eV": 5.61, "bare_electron_affinity_eV": 4.23}, "film": {"formula": "CaO2", "space_group": "I4/mmm", "lattice_lengths_A": [3.273, 3.273, 6.634], "face": "(001)", "cells_in_the_ending": 1, "outer_planes_before_relaxing": "O, Ca at 0.8 Å, O at 1.5 Å", "on_the_relaxed_bare_face": "each element's outermost atom lies at a depth of 0.0 Å for O and 0.8 Å for Ca", "note": "The lattice lengths are the unstrained crystal's, and the bare levels the strained film's.", "hse06_gap_eV": 5.11, "r2scan_rvv10_gap_without_spin_orbit_coupling_eV": 3.51, "spin_orbit_coupling_included": false, "bare_ionisation_energy_eV": 6.48, "bare_electron_affinity_eV": 1.37}, "fit": "9 cells of CaO₂(001) on 4 of InP(110), with [130] along [1-1-1], in 98.0 Å² and 250 atoms; the film is strained by +3.8% and −2.1% in the plane and −0.8% along its normal", "values": {"valence_offset_eV": -1.54, "conduction_offset_eV": 2.19, "work_of_separation_J_per_m2": 1.16, "shortest_distance_across_A": 1.56, "interface_dipole_eV": -0.68, "alignment": "straddling (type I), with the lower conduction edge in InP and the higher valence edge in InP"}, "standard_errors": {}, "definitions": {"valence_offset_eV": "The film's valence edge less the substrate's.", "conduction_offset_eV": "The film's conduction edge less the substrate's.", "work_of_separation_J_per_m2": "The energy to part the interface into two relaxed slabs, with the film still strained.", "shortest_distance_across_A": "The shortest distance between an atom of the substrate and one of the film.", "interface_dipole_eV": "How far joining raises the film's levels against the substrate's, from where a common vacuum level puts them."}, "search": ["the learned potential PET-MAD, with D3's dispersion, relaxed 32 placings, and has a work of separation of 1.14 J/m² for this one", "InP ends, before relaxing and in one cell of its face, in InP, InP at 2.1 Å", "CaO₂ ends, before relaxing and in one cell of its face, in O, Ca at 0.8 Å, O at 1.5 Å"], "other_endings": [], "bonding": "shortest distance across 1.56 Å (O–P, the film's atom first); contacts within 1.17 times their covalent radii and 0.7 Å of both atoms' shortest: O–P 2.0 per nm² at 1.56–1.57 Å, O–In 3.1 per nm² at 2.24–2.33 Å, Ca–P 1.0 per nm² at 3.04 Å", "structure": {"cell_A": [[8.324, 5.886, 0.0], [-8.324, 5.886, 0.0], [0.0, 0.0, 56.0]], "symbols": "In P In P In P In P In P In P In P In P In P In P In P In P In P In P In P In P In P In P In P In P In P In P In P In P In P In P In P In P In P In P In P In P In P In P In P In P In P In P In P In P In P In P In P In P O Ca O O Ca O O Ca O O Ca O O Ca O O Ca O O Ca O O Ca O O Ca O O Ca O O Ca O O Ca O O Ca O O Ca O O Ca O O Ca O O Ca O O Ca O O Ca O O Ca O O Ca O O Ca O O Ca O O Ca O O Ca O O Ca O O Ca O O Ca O O Ca O O Ca O O Ca O O Ca O O Ca O O Ca O O Ca O O Ca O O Ca O O Ca O O Ca O O Ca O O Ca O O Ca O O Ca O O Ca O O Ca O O Ca O O Ca O O Ca O O Ca O O Ca O O Ca O O Ca O O Ca O O Ca O", "substrate_atoms": 88, "positions_from_the_learned_potential_A": [[-4.16, 5.47, 7.97], [-2.08, 10.12, 7.31], [-2.08, 8.82, 9.53], [-4.16, 7.35, 9.63], [-4.16, 5.87, 11.72], [-2.08, 10.27, 11.66], [-2.08, 8.83, 13.77], [-4.16, 7.36, 13.77], [-4.16, 5.89, 15.85], [-2.08, 10.3, 15.85], [-2.08, 8.83, 17.93], [-4.16, 7.36, 17.93], [-4.16, 5.89, 20.01], [-2.08, 10.3, 20.01], [-2.08, 8.83, 22.09], [-4.16, 7.36, 22.09], [-4.15, 5.88, 24.16], [-2.09, 10.28, 24.18], [-2.1, 8.83, 26.31], [-4.19, 7.37, 26.22], [-4.24, 5.77, 28.19], [-2.1, 10.14, 28.44], [-0.0, 11.35, 7.97], [2.08, 4.23, 7.31], [2.08, 2.93, 9.53], [0.0, 1.47, 9.63], [0.0, 11.75, 11.72], [2.08, 4.38, 11.66], [2.08, 2.94, 13.77], [0.0, 1.47, 13.77], [0.0, 0.0, 15.85], [2.08, 4.41, 15.85], [2.08, 2.94, 17.93], [0.0, 1.47, 17.93], [0.0, 0.0, 20.01], [2.08, 4.41, 20.01], [2.08, 2.94, 22.09], [0.0, 1.47, 22.09], [-0.02, 11.75, 24.14], [2.09, 4.44, 24.13], [2.1, 3.0, 26.24], [-0.01, 1.54, 26.17], [-0.15, 11.55, 27.92], [2.14, 4.14, 28.42], [-0.0, 5.47, 7.97], [2.08, 10.12, 7.31], [2.08, 8.82, 9.53], [0.0, 7.35, 9.63], [0.0, 5.87, 11.72], [2.08, 10.27, 11.66], [2.08, 8.83, 13.77], [0.0, 7.36, 13.77], [0.0, 5.89, 15.85], [2.08, 10.3, 15.85], [2.08, 8.83, 17.93], [0.0, 7.36, 17.93], [0.0, 5.89, 20.01], [2.08, 10.3, 20.01], [2.08, 8.83, 22.09], [0.0, 7.36, 22.09], [-0.01, 5.88, 24.17], [-6.24, 4.42, 24.16], [2.09, 8.79, 26.2], [-0.01, 7.36, 26.24], [0.28, 5.75, 28.18], [1.97, 10.25, 28.3], [4.16, 5.47, 7.97], [-2.08, 4.23, 7.31], [-2.08, 2.93, 9.53], [4.16, 7.35, 9.63], [4.16, 5.87, 11.72], [-2.08, 4.38, 11.66], [-2.08, 2.94, 13.77], [4.16, 7.36, 13.77], [4.16, 5.89, 15.85], [-2.08, 4.41, 15.85], [-2.08, 2.94, 17.93], [4.16, 7.36, 17.93], [4.16, 5.89, 20.01], [-2.08, 4.41, 20.01], [-2.08, 2.94, 22.09], [4.16, 7.36, 22.09], [4.18, 5.91, 24.2], [-2.08, 4.39, 24.19], [-2.11, 2.97, 26.34], [4.16, 7.34, 26.32], [4.17, 5.66, 28.27], [-2.02, 4.59, 28.37], [0.12, 8.24, 48.69], [-2.19, 7.91, 47.87], [0.13, 8.24, 47.19], [-2.2, 7.92, 45.37], [0.12, 8.25, 44.61], [-2.18, 7.92, 43.87], [0.13, 8.24, 42.08], [-2.18, 7.92, 41.33], [0.13, 8.24, 40.58], [-2.18, 7.92, 38.79], [0.13, 8.24, 38.04], [-2.18, 7.92, 37.29], [0.13, 8.24, 35.5], [-2.11, 7.88, 34.72], [0.23, 8.08, 34.01], [-2.02, 7.84, 32.23], [0.23, 8.37, 31.33], [-2.16, 7.75, 30.74], [-1.73, 5.62, 48.69], [-4.04, 5.3, 47.87], [-1.72, 5.63, 47.19], [-4.05, 5.3, 45.37], [-1.73, 5.63, 44.61], [-4.03, 5.3, 43.87], [-1.72, 5.63, 42.08], [-4.03, 5.3, 41.33], [-1.72, 5.63, 40.58], [-4.03, 5.3, 38.79], [-1.72, 5.63, 38.04], [-4.03, 5.3, 37.29], [-1.72, 5.63, 35.5], [-4.01, 5.25, 34.96], [-1.6, 5.59, 34.01], [-3.94, 5.31, 31.71], [-1.65, 5.5, 31.64], [-4.58, 5.72, 30.41], [-3.58, 3.0, 48.69], [2.43, 8.57, 47.87], [-3.57, 3.01, 47.19], [2.42, 8.57, 45.37], [-3.58, 3.01, 44.61], [2.44, 8.57, 43.87], [-3.57, 3.01, 42.08], [2.44, 8.57, 41.33], [-3.57, 3.01, 40.58], [2.44, 8.57, 38.79], [-3.57, 3.01, 38.04], [2.44, 8.57, 37.29], [-3.57, 3.01, 35.5], [2.52, 8.53, 34.41], [-3.44, 2.99, 33.99], [2.53, 8.51, 32.12], [-3.51, 2.97, 31.43], [1.87, 9.42, 29.61], [5.67, 4.31, 48.69], [3.36, 3.99, 47.87], [5.68, 4.32, 47.19], [3.34, 4.0, 45.37], [5.66, 4.32, 44.61], [3.37, 3.99, 43.87], [5.68, 4.32, 42.08], [3.37, 3.99, 41.33], [5.68, 4.32, 40.58], [3.37, 3.99, 38.79], [5.68, 4.32, 38.04], [3.37, 3.99, 37.29], [5.68, 4.32, 35.5], [3.44, 3.99, 34.77], [5.81, 4.29, 34.01], [3.49, 4.01, 32.36], [5.74, 4.15, 31.51], [3.43, 3.94, 30.86], [-4.5, 7.58, 48.69], [1.51, 1.37, 47.87], [-4.5, 7.59, 47.19], [1.5, 1.38, 45.37], [-4.51, 7.59, 44.61], [1.52, 1.38, 43.87], [-4.5, 7.59, 42.08], [1.52, 1.38, 41.33], [-4.5, 7.59, 40.58], [1.52, 1.38, 38.79], [-4.5, 7.59, 38.04], [1.52, 1.38, 37.29], [-4.5, 7.59, 35.5], [1.55, 1.36, 34.84], [-4.35, 7.43, 34.02], [1.64, 1.29, 32.18], [-4.44, 7.62, 31.67], [1.31, 1.43, 30.71], [-6.35, 4.97, 48.69], [-0.34, 10.53, 47.87], [-6.35, 4.97, 47.19], [-0.35, 10.54, 45.37], [-6.36, 4.98, 44.61], [-0.33, 10.53, 43.87], [-6.35, 4.97, 42.08], [-0.33, 10.53, 41.33], [-6.35, 4.97, 40.58], [-0.33, 10.53, 38.79], [-6.35, 4.97, 38.04], [-0.33, 10.53, 37.29], [-6.35, 4.97, 35.5], [-0.28, 10.48, 34.8], [-6.21, 4.99, 34.02], [-0.24, 10.53, 32.29], [-6.32, 4.87, 31.62], [-0.48, 10.6, 30.8], [2.9, 6.27, 48.69], [0.58, 5.95, 47.87], [2.9, 6.28, 47.19], [0.57, 5.96, 45.37], [2.89, 6.28, 44.61], [0.59, 5.95, 43.87], [2.9, 6.28, 42.08], [0.59, 5.95, 41.33], [2.9, 6.28, 40.58], [0.59, 5.95, 38.79], [2.9, 6.28, 38.04], [0.59, 5.95, 37.29], [2.9, 6.28, 35.5], [0.61, 5.95, 35.02], [3.13, 6.23, 34.02], [0.6, 5.85, 31.36], [2.88, 6.33, 31.63], [0.95, 6.61, 30.12], [1.05, 3.66, 48.69], [-1.26, 3.34, 47.87], [1.05, 3.67, 47.19], [-1.28, 3.34, 45.37], [1.04, 3.67, 44.61], [-1.26, 3.34, 43.87], [1.05, 3.66, 42.08], [-1.26, 3.34, 41.33], [1.05, 3.66, 40.58], [-1.26, 3.34, 38.79], [1.05, 3.66, 38.04], [-1.26, 3.34, 37.29], [1.05, 3.66, 35.5], [-1.17, 3.31, 34.45], [1.21, 3.76, 34.02], [-1.11, 3.25, 32.15], [1.16, 3.54, 31.58], [-2.15, 3.93, 29.79], [-0.8, 1.04, 48.69], [5.21, 6.61, 47.87], [-0.8, 1.05, 47.19], [5.19, 6.61, 45.37], [-0.81, 1.05, 44.61], [5.22, 6.61, 43.87], [-0.8, 1.05, 42.08], [5.22, 6.61, 41.33], [-0.8, 1.05, 40.58], [5.22, 6.61, 38.79], [-0.8, 1.05, 38.04], [5.22, 6.61, 37.29], [-0.8, 1.05, 35.5], [5.25, 6.63, 35.01], [-0.75, 0.95, 34.03], [5.24, 6.5, 31.3], [-0.71, 1.04, 31.74], [4.5, 6.96, 30.07]], "relaxed_positions_A": [[-4.16, 5.47, 7.97], [-2.08, 10.12, 7.31], [-2.08, 8.82, 9.53], [-4.16, 7.35, 9.63], [-4.16, 5.87, 11.72], [-2.08, 10.27, 11.66], [-2.08, 8.83, 13.77], [-4.16, 7.36, 13.77], [-4.16, 5.89, 15.85], [-2.08, 10.3, 15.85], [-2.08, 8.83, 17.93], [-4.16, 7.36, 17.93], [-4.16, 5.89, 20.01], [-2.08, 10.3, 20.01], [-2.08, 8.83, 22.09], [-4.16, 7.36, 22.09], [-4.15, 5.87, 24.15], [-2.09, 10.28, 24.18], [-2.1, 8.82, 26.3], [-4.19, 7.37, 26.22], [-4.2, 5.75, 28.17], [-2.11, 10.09, 28.47], [-0.0, 11.35, 7.97], [2.08, 4.23, 7.31], [2.08, 2.93, 9.53], [0.0, 1.47, 9.63], [0.0, 11.75, 11.72], [2.08, 4.38, 11.66], [2.08, 2.94, 13.77], [0.0, 1.47, 13.77], [0.0, 0.0, 15.85], [2.08, 4.41, 15.85], [2.08, 2.94, 17.93], [0.0, 1.47, 17.93], [0.0, 0.0, 20.01], [2.08, 4.41, 20.01], [2.08, 2.94, 22.09], [0.0, 1.47, 22.09], [-0.02, 11.76, 24.15], [2.09, 4.43, 24.14], [2.08, 2.98, 26.23], [-0.02, 1.52, 26.21], [-0.16, 11.51, 27.96], [2.13, 4.11, 28.45], [-0.0, 5.47, 7.97], [2.08, 10.12, 7.31], [2.08, 8.82, 9.53], [0.0, 7.35, 9.63], [0.0, 5.87, 11.72], [2.08, 10.27, 11.66], [2.08, 8.83, 13.77], [0.0, 7.36, 13.77], [0.0, 5.89, 15.85], [2.08, 10.3, 15.85], [2.08, 8.83, 17.93], [0.0, 7.36, 17.93], [0.0, 5.89, 20.01], [2.08, 10.3, 20.01], [2.08, 8.83, 22.09], [0.0, 7.36, 22.09], [-0.0, 5.89, 24.17], [-6.24, 4.42, 24.16], [2.1, 8.8, 26.21], [0.0, 7.36, 26.26], [0.29, 5.73, 28.18], [1.98, 10.25, 28.34], [4.16, 5.47, 7.97], [-2.08, 4.23, 7.31], [-2.08, 2.93, 9.53], [4.16, 7.35, 9.63], [4.16, 5.87, 11.72], [-2.08, 4.38, 11.66], [-2.08, 2.94, 13.77], [4.16, 7.36, 13.77], [4.16, 5.89, 15.85], [-2.08, 4.41, 15.85], [-2.08, 2.94, 17.93], [4.16, 7.36, 17.93], [4.16, 5.89, 20.01], [-2.08, 4.41, 20.01], [-2.08, 2.94, 22.09], [4.16, 7.36, 22.09], [4.18, 5.91, 24.21], [-2.08, 4.4, 24.19], [-2.11, 2.97, 26.32], [4.17, 7.34, 26.34], [4.17, 5.62, 28.27], [-2.0, 4.57, 28.38], [0.12, 8.22, 48.7], [-2.19, 7.89, 47.87], [0.12, 8.22, 47.19], [-2.21, 7.9, 45.37], [0.11, 8.22, 44.61], [-2.19, 7.9, 43.88], [0.12, 8.22, 42.09], [-2.19, 7.9, 41.34], [0.12, 8.22, 40.58], [-2.19, 7.89, 38.79], [0.12, 8.22, 38.04], [-2.19, 7.9, 37.29], [0.12, 8.22, 35.5], [-2.11, 7.87, 34.68], [0.23, 8.06, 34.02], [-2.02, 7.83, 32.23], [0.24, 8.33, 31.34], [-2.17, 7.73, 30.75], [-1.73, 5.6, 48.7], [-4.04, 5.28, 47.87], [-1.73, 5.61, 47.19], [-4.06, 5.28, 45.37], [-1.74, 5.61, 44.61], [-4.04, 5.28, 43.88], [-1.73, 5.61, 42.09], [-4.04, 5.28, 41.34], [-1.73, 5.61, 40.58], [-4.04, 5.28, 38.79], [-1.73, 5.61, 38.04], [-4.04, 5.28, 37.29], [-1.73, 5.61, 35.5], [-4.0, 5.23, 34.94], [-1.61, 5.59, 34.02], [-3.95, 5.28, 31.86], [-1.67, 5.46, 31.61], [-4.49, 5.58, 30.47], [-3.58, 2.98, 48.7], [2.43, 8.55, 47.87], [-3.58, 2.99, 47.19], [2.42, 8.55, 45.37], [-3.59, 2.99, 44.61], [2.44, 8.55, 43.88], [-3.58, 2.99, 42.09], [2.44, 8.55, 41.34], [-3.58, 2.99, 40.58], [2.44, 8.55, 38.79], [-3.58, 2.99, 38.04], [2.44, 8.55, 37.29], [-3.58, 2.99, 35.5], [2.52, 8.52, 34.39], [-3.45, 2.96, 34.0], [2.52, 8.49, 32.13], [-3.57, 2.97, 31.38], [1.88, 9.38, 29.62], [5.66, 4.29, 48.7], [3.35, 3.97, 47.87], [5.67, 4.3, 47.19], [3.34, 3.98, 45.37], [5.66, 4.3, 44.61], [3.36, 3.97, 43.88], [5.67, 4.3, 42.09], [3.36, 3.97, 41.34], [5.67, 4.3, 40.58], [3.36, 3.97, 38.79], [5.67, 4.3, 38.04], [3.36, 3.97, 37.29], [5.67, 4.3, 35.5], [3.44, 3.96, 34.73], [5.8, 4.3, 34.02], [3.52, 3.96, 32.37], [5.74, 4.13, 31.47], [3.42, 3.93, 30.87], [-4.51, 7.56, 48.7], [1.5, 1.35, 47.87], [-4.5, 7.57, 47.19], [1.49, 1.36, 45.37], [-4.51, 7.57, 44.61], [1.51, 1.36, 43.88], [-4.5, 7.57, 42.09], [1.51, 1.36, 41.34], [-4.5, 7.57, 40.58], [1.51, 1.35, 38.79], [-4.5, 7.57, 38.04], [1.51, 1.36, 37.29], [-4.5, 7.57, 35.5], [1.55, 1.34, 34.81], [-4.36, 7.42, 34.03], [1.64, 1.29, 32.22], [-4.44, 7.57, 31.65], [1.33, 1.38, 30.74], [-6.36, 4.95, 48.7], [-0.34, 10.51, 47.87], [-6.35, 4.95, 47.19], [-0.36, 10.52, 45.37], [-6.36, 4.96, 44.61], [-0.34, 10.51, 43.88], [-6.35, 4.95, 42.09], [-0.34, 10.51, 41.34], [-6.35, 4.95, 40.58], [-0.34, 10.51, 38.79], [-6.35, 4.95, 38.04], [-0.34, 10.51, 37.29], [-6.35, 4.95, 35.5], [-0.28, 10.46, 34.77], [-6.23, 4.97, 34.02], [-0.25, 10.51, 32.3], [-6.33, 4.86, 31.61], [-0.46, 10.58, 30.81], [2.89, 6.25, 48.7], [0.58, 5.93, 47.87], [2.9, 6.26, 47.19], [0.57, 5.94, 45.37], [2.89, 6.26, 44.61], [0.59, 5.93, 43.88], [2.9, 6.26, 42.09], [0.59, 5.93, 41.34], [2.9, 6.26, 40.58], [0.59, 5.93, 38.79], [2.9, 6.26, 38.04], [0.59, 5.93, 37.29], [2.9, 6.26, 35.5], [0.61, 5.93, 35.01], [3.12, 6.21, 34.03], [0.6, 5.84, 31.4], [2.89, 6.29, 31.63], [0.97, 6.56, 30.15], [1.04, 3.64, 48.7], [-1.27, 3.32, 47.87], [1.05, 3.65, 47.19], [-1.28, 3.32, 45.37], [1.04, 3.65, 44.61], [-1.26, 3.32, 43.88], [1.05, 3.64, 42.09], [-1.26, 3.32, 41.34], [1.05, 3.64, 40.58], [-1.26, 3.32, 38.79], [1.05, 3.64, 38.04], [-1.26, 3.32, 37.29], [1.05, 3.64, 35.5], [-1.17, 3.3, 34.43], [1.2, 3.75, 34.02], [-1.1, 3.24, 32.16], [1.15, 3.51, 31.57], [-2.12, 3.87, 29.78], [-0.81, 1.02, 48.7], [5.2, 6.59, 47.87], [-0.8, 1.03, 47.19], [5.19, 6.59, 45.37], [-0.81, 1.03, 44.61], [5.21, 6.59, 43.88], [-0.8, 1.03, 42.09], [5.21, 6.59, 41.34], [-0.8, 1.03, 40.58], [5.21, 6.59, 38.79], [-0.8, 1.03, 38.04], [5.21, 6.59, 37.29], [-0.8, 1.03, 35.5], [5.25, 6.61, 35.0], [-0.77, 0.94, 34.03], [5.23, 6.49, 31.31], [-0.73, 1.02, 31.74], [4.49, 6.93, 30.08]], "largest_force_eV_per_A": 0.052}, "notes_on_the_results": {"warnings": ["The joined cell has rearranged, moving an atom of O in CaO₂ by 1.5 Å, and another search could end elsewhere.", "The crystals have begun to react or mix, and the values include that. These atoms have lost at least half of their shortest bonds to their own crystal, and are bonded to the other: 2 O of CaO₂ (from O to P)."]}, "run_times": ["structure search with the learned potential PET-MAD and D3 (250 atoms): 445 s on 16 vCPUs (Intel Xeon).", "r²SCAN+rVV10 potentials and edges of a bulk crystal in our DFT code, 2 runs (2 to 3 atoms): 4 to 13 s each on 16 vCPUs (AMD EPYC, Intel Xeon).", "HSE06 band edges of a bulk crystal in our DFT code, 2 runs (2 to 3 atoms): 6 to 19 s each on 16 vCPUs (AMD EPYC, Intel Xeon).", "r²SCAN+rVV10 relaxation of a slab in our DFT code, 3 runs (88 to 250 atoms): 58 to 1,131 s each on 16 vCPUs (AMD EPYC).", "r²SCAN+rVV10 single point of a slab in our DFT code, 3 runs (88 to 250 atoms): 30 to 211 s each on 16 vCPUs (AMD EPYC)."]}